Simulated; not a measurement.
{"formula": "FrMn5Se8", "space_group": "C2/m", "property": "magnetic ground state among collinear orders", "method": {"name": "r²SCAN", "program": "dft", "known_error": "On metals of V to Ni other than oxides and halides in our tests, it told rightly whether a magnet has a net moment or is an antiferromagnet in 82 of 96, made strong magnets' net moments 14% too large on average, and gave moments to 13 of 22 that have no magnetic order."}, "notes": ["The moments are spins alone, and a site's is that within a sphere whose radius is about 0.4 of its atom's shortest bond.", "A label such as Mn1 counts that element's sites, in the structure's order.", "The values with spin–orbit coupling rest on a further run, with no atom moved and the spins started along c. All the others leave it out.", "The polarisation is averaged over about 0.1 eV.", "Nearly all the compounds of Fr from which the hull is built are copies of like elements' compounds, so a missing competing phase is likelier than usual.", "Without a U, r²SCAN can turn an insulating sulfide or selenide with moments into a metal, as r²SCAN did GaV₄S₈ in our tests, though most such metals had no gap in HSE06 either.", "r²SCAN can give a metal moments that are too large, or that the real one lacks, and can choose the wrong order.", "r²SCAN's large moments on Mn made several metals' volumes over 5% too large in our tests."], "caution": "Some of these results are doubtful; see the notes after them.", "values": {"magnetic_order": "ferromagnetic", "kind_of_order_is_decided_in_this_method": true, "net_moment_μB_per_formula_unit": 20.0, "magnetisation_T": 0.71, "site_moments_μB": {"Mn1": 3.74, "Mn2": 3.97, "Mn3": 4.0, "Se1": -0.12, "Se2": -0.1, "Se3": -0.09, "Se4": -0.1}, "spin_polarisation_at_fermi_level_percent": 100, "whole_band_gap_of_the_insulating_spin_eV": 1.29, "with_spin_orbit": {"sizes_of_spin_moments_μB": {"Mn": {"from": 3.74, "to": 4.0}}, "net_spin_moment_μB_per_formula_unit": 20.0}, "without_it_on_the_same_k_points": {"sizes_of_spin_moments_μB": {"Mn": {"from": 3.74, "to": 4.0}}, "net_spin_moment_μB_per_formula_unit": 20.0}, "list_of_orders": [{"order": "parallel spins", "energy_meV_per_magnetic_atom": 0}, {"order": "spins opposed in none of the Mn2–Mn3 pairs at 3.21 Å, all of the Mn3–Mn3 pairs at 3.59 Å, none of the Mn1–Mn2 pairs at 3.64 Å, none of the Mn1–Mn3 pairs at 4.78 Å, none of the Mn2–Mn3 pairs at 4.83 Å and none at 4.96 Å", "energy_meV_per_magnetic_atom": 14.3}, {"order": "spins opposed in none of the Mn2–Mn3 pairs at 3.21 Å, all of the Mn3–Mn3 pairs at 3.59 Å, all of the Mn1–Mn2 pairs at 3.64 Å, all of the Mn1–Mn3 pairs at 4.78 Å, none of the Mn2–Mn3 pairs at 4.83 Å and none at 4.96 Å", "energy_meV_per_magnetic_atom": 30}, {"order": "spins opposed in all of the Mn2–Mn3 pairs at 3.21 Å, all of the Mn3–Mn3 pairs at 3.59 Å, all of the Mn1–Mn2 pairs at 3.64 Å, none of the Mn1–Mn3 pairs at 4.78 Å, none of the Mn2–Mn3 pairs at 4.83 Å and all at 4.96 Å", "energy_meV_per_magnetic_atom": 34}]}, "structure": {"cell": {"a": 19.183, "b": 3.779, "c": 9.355, "beta": 104.74}, "sites": [["Fr", "2a", 0, 0, 0], ["Mn", "2d", 0, 0.5, 0.5], ["Mn", "4i", 0.1601, 0, 0.4843], ["Mn", "4i", 0.206, 0, 0.8395], ["Se", "4i", 0.0737, 0, 0.6556], ["Se", "4i", 0.2601, 0, 0.342], ["Se", "4i", 0.3312, 0, 0.0134], ["Se", "4i", 0.4135, 0, 0.6617]], "relaxed_in": "r²SCAN", "starting_structure": "a guess, made by putting other elements into another crystal's structure, with its cell estimated from like compounds, by learned potentials and a fit to DFT's volumes"}, "ground_state": {"method": "r²SCAN", "program": "dft", "energy_above_hull_meV_per_atom": 22}, "notes_on_the_results": {"notes": ["By their coarse meshes of k-points, the list's energies can be several meV off.", "This is the lowest state found from 28 collinear starts. The list's distances and energies, per Mn, are from rougher runs with fewer k-points, on the structure relaxed from parallel spins. With the two compared states relaxed and with the full k-points, the best other state lies 9.1 meV per Mn higher. The list leaves out further states, from +37 up.", "It is a half-metal, with its gap in the minority spin."]}}